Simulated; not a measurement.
{"material": "Pm-3m LaSn₃(100) on P-43m Cu₃NbS₄(100)", "family": "metals on semiconductors and insulators", "design": {"substrate": "Cu3NbS4", "film": "LaSn3", "fit": 1}, "method": "One abrupt interface between two stoichiometric slabs in vacuum, at 0 K, with the film strained to the substrate. Indices are on the axes of each space group's standard setting. Each crystal was relaxed beforehand in r²SCAN+rVV10 in VASP. The learned potential PET-MAD ranked its faces and endings, and with D3 chose the arrangement, and but for magnetic metals and some other magnets set the film's thinning and inner displacements and each slab's far face, which DFT holds as they are. r²SCAN+rVV10 in our DFT code (PAW, 480 eV, dipole correction) relaxed up to 6 Å on each side of the interface, and the same atoms of each slab alone, for up to three pairs of endings. The values are those of the pair with the highest work of separation less the cost of its two cuts, which is the potential's less what the bare slabs gain in DFT. That pair's bare substrate is then looked up in a table, made once beforehand, of the slabs that this library's calculations relaxed for the same cut of that face. The lowest in the same cell and on the same k-mesh is taken, unless one on another mesh, or in a smaller cell that tiles this one, is clearly lower. Any with more paired anions is passed over. The table's slab is run as it stands, in this cell and on this k-mesh, and here it's 0.27 J/m² lower than the search's own. So the work of separation, the substrate's bare levels and the dipole are that slab's. The bare film is the search's own, and may not be its lowest. The field that carries the joined cell's band edges to the interface is still fitted with the search's own slab. Band edges are those of the unstrained bulk crystals in HSE06, plus any spin–orbit shift, lined up by the atoms' potentials in each slab's middle, and followed to the interface along any field there. The spin–orbit shifts of Cu₃NbS₄ are from r²SCAN in VASP.", "check_against_measurements": {"summary": "The barriers were compared with published measurements on 249 pairs, whatever face was measured and with a pair's two barriers related by its measured gap, and were 0.45 eV off for electrons and 0.53 for holes (root mean square), with the largest misses on wide gaps. Their differences between two substrates under one metal beat predicting none, though for electrons only narrowly without the gaps of over 5 eV, but those between two metals on one substrate didn't: they were 0.44 eV off against 0.38, though 70% of those measured at 0.2 eV or more had the right sign. The works were compared with those of 62 pairs, mostly from liquid drops on ceramics or glass and then raised by 28% (the median by which the solid metals' calculated surface energies exceed their liquids' measured surface tensions), and were 0.76 J/m² too high on average, most of all on nitrides, SiC and diamond, and their differences were worse than predicting none (1.04 against 0.54 J/m²). The dipole is unchecked. Where two metals' barriers were calculated to differ by 0.65 eV or more, the measured difference was typically a third of that, so a ranking of metals is the calculation's, and may not hold in real contacts. The 25 electron barriers that were calculated at 0.6 eV or less, with 1.5 eV or more for holes, were 0.5 eV too low on average. About a fifth of the library was added after this comparison: most of its magnets, ordered alloys and semimetals, every crystal of over 24 atoms, and those with Pr, Nd or a noble gas. Eleven electron barriers with those metals, seven of them Cr's, were then 0.77 eV off, or 0.43 without Cr on BN, which was 2.2 eV too low. Three more were stopped unfinished.", "properties": {"electron barrier": {"bar": "missed, with an error in a change of substrate of 0.63 eV, against a bar of 0.40 and 1.31 for predicting no change", "least_change_taken_as_resolved": "0.65 eV"}, "hole barrier": {"bar": "missed, with an error in a change of substrate of 0.80 eV, against a bar of 0.40 and 1.71 for predicting no change", "least_change_taken_as_resolved": "0.8 eV"}}, "failed": {"a barrier's change between two metals on one substrate": "an error of 0.44 eV, against a bar of 0.40 and 0.38 for predicting no change", "work of separation": "an error in a change of 1.04 J/m², against a bar of 0.45 and 0.54 for predicting no change"}}, "known_limit": "Against measurements of liquid metals on crystals with a gap, this method's works of separation did worse than predicting no change. They are those of ideal, clean faces, and can be many times the measured ones, above all on diamond, SiC and nitrides.", "warnings": ["Nothing tests how far the two crystals would react in time, or whether this interface could be grown. Other faces, endings or oxygen contents can give very different values."], "caution": "Some of these results are doubtful; see the notes after them.", "substrate": {"formula": "Cu3NbS4", "space_group": "P-43m", "lattice_lengths_A": [5.448, 5.448, 5.448], "face": "(100)", "cells_in_the_ending": 2, "outer_planes_before_relaxing": "Cu, S₄ at 1.4 Å, Cu₄Nb₂ at 2.7 Å", "on_the_relaxed_bare_face": "each element's outermost atom lies at a depth of 0.0 Å for S, 1.2 Å for Nb and 1.3 Å for Cu", "hse06_gap_eV": 2.58, "r2scan_rvv10_gap_without_spin_orbit_coupling_eV": 1.81, "spin_orbit_coupling_included": true, "bare_ionisation_energy_eV": 6.72, "bare_electron_affinity_eV": 4.14}, "film": {"formula": "LaSn3", "space_group": "Pm-3m", "lattice_lengths_A": [4.781, 4.781, 4.781], "face": "(100)", "cells_in_the_ending": 1, "outer_planes_before_relaxing": "LaSn, Sn₂ at 2.4 Å", "on_the_relaxed_bare_face": "each element's outermost atom lies at a depth of 0.0 Å for Sn and 0.1 Å for La", "note": "The lattice lengths are the unstrained crystal's, and the bare levels the strained film's.", "bare_work_function_eV": 3.27}, "fit": "5 cells of LaSn₃(100) on 4 of Cu₃NbS₄(100), with [02-1] along [001], in 118.7 Å² and 188 atoms; the film is strained by +1.9% and +1.9% in the plane and −1.8% along its normal", "values": {"electron_barrier_eV": 0.44, "hole_barrier_eV": 2.14, "work_of_separation_J_per_m2": 0.79, "shortest_distance_across_A": 2.55, "interface_dipole_eV": -1.31}, "standard_errors": {}, "definitions": {"electron_barrier_eV": "The substrate's conduction edge less the Fermi level.", "hole_barrier_eV": "The Fermi level less the substrate's valence edge.", "work_of_separation_J_per_m2": "The energy to part the interface into two relaxed slabs, with the film still strained.", "shortest_distance_across_A": "The shortest distance between an atom of the substrate and one of the film.", "interface_dipole_eV": "How far joining raises the film's levels against the substrate's, from where a common vacuum level puts them."}, "search": ["the learned potential PET-MAD, with D3's dispersion, relaxed 32 placings of 2 pairs of endings, and has a work of separation of 1.25 J/m² for this one, against its own bare slabs", "Cu₃NbS₄(100) is made neutral by a partly filled outer plane, and ends, before relaxing and in 2 cells of its face, in Cu, S₄ at 1.4 Å, Cu₄Nb₂ at 2.7 Å", "LaSn₃ ends, before relaxing and in one cell of its face, in LaSn, Sn₂ at 2.4 Å"], "other_endings": ["with LaSn₃ ending in Sn₂, LaSn at 2.4 Å, the search's own cells rank 0.19 J/m² behind in the same DFT, and that pair was taken no further"], "bonding": "shortest distance across 2.55 Å (Sn–Cu, the film's atom first); contacts within 1.17 times their covalent radii and 0.7 Å of both atoms' shortest: Sn–Cu 2.5 per nm² at 2.55–2.74 Å, La–Cu 3.4 per nm² at 2.97–3.16 Å, La–S 5.9 per nm² at 3.09–3.55 Å", "structure": {"cell_A": [[0.0, 10.896, 0.0], [-10.896, 0.0, 0.0], [0.0, 0.0, 48.0]], "symbols": "Cu S S S S Cu Cu Nb Cu Cu Nb S S S S Cu Cu S S S S Cu Cu Nb Cu Cu Nb S S S S Cu Cu S S S S Cu Cu Nb Cu Cu Nb S S S S Cu Cu S S S S Cu Cu Nb Cu Cu Nb S S S S Cu Cu S S S S Cu Cu Nb Cu Cu Nb S S S S Cu Cu S S S S Cu Cu Nb Cu Cu Nb S S S S Cu Cu S S S S Cu Cu Nb Cu Cu Nb S S S S Cu Cu S S S S Cu Cu Nb Cu Cu Nb S S S S Cu Sn Sn La Sn Sn Sn La Sn Sn Sn La Sn Sn Sn La Sn Sn Sn La Sn Sn Sn La Sn Sn Sn La Sn Sn Sn La Sn Sn Sn La Sn Sn Sn La Sn Sn Sn La Sn Sn Sn La Sn Sn Sn La Sn Sn Sn La Sn Sn Sn La Sn", "substrate_atoms": 128, "positions_from_the_learned_potential_A": [[-8.17, 2.73, 6.74], [-1.37, 9.52, 7.9], [-4.07, 6.83, 7.9], [-1.33, 4.11, 7.9], [-9.56, 6.79, 7.9], [-10.89, 8.11, 9.24], [-8.24, 5.45, 9.23], [-8.17, 2.73, 9.27], [-10.9, 2.78, 9.23], [-2.66, 5.45, 9.23], [-8.17, 8.17, 9.09], [-9.5, 4.05, 10.59], [-1.39, 6.84, 10.59], [-4.04, 4.04, 10.49], [-6.85, 6.85, 10.49], [-8.17, 2.72, 11.96], [-8.17, 8.17, 11.88], [-1.39, 9.51, 13.31], [-4.06, 6.84, 13.31], [-1.39, 4.06, 13.31], [-9.51, 6.84, 13.31], [0.0, 8.17, 14.64], [-8.17, 5.45, 14.64], [-8.17, 2.72, 14.64], [0.0, 2.72, 14.64], [-2.72, 5.45, 14.64], [-8.17, 8.17, 14.64], [-9.51, 4.06, 15.98], [-1.39, 6.84, 15.98], [-4.06, 4.06, 15.98], [-6.84, 6.84, 15.98], [-8.17, 2.72, 17.37], [-8.17, 8.17, 17.37], [-1.39, 9.51, 18.76], [-4.06, 6.84, 18.76], [-1.39, 4.06, 18.76], [-9.51, 6.84, 18.76], [0.0, 8.17, 20.09], [-8.17, 5.45, 20.09], [-8.17, 2.72, 20.09], [0.0, 2.72, 20.09], [-2.72, 5.45, 20.09], [-8.17, 8.17, 20.09], [-9.51, 4.06, 21.42], [-1.39, 6.84, 21.42], [-4.06, 4.06, 21.42], [-6.84, 6.84, 21.42], [-8.22, 2.67, 22.84], [-8.17, 8.18, 22.79], [-1.35, 9.52, 24.27], [-4.05, 6.95, 24.22], [-1.4, 4.13, 24.09], [-9.51, 6.83, 24.15], [-10.89, 8.09, 25.5], [-8.2, 5.42, 25.42], [-8.17, 2.69, 25.63], [-0.0, 2.88, 25.43], [-2.73, 5.5, 25.4], [-8.14, 8.13, 25.48], [-9.55, 4.14, 26.84], [-1.39, 6.78, 26.89], [-4.2, 4.09, 26.62], [-6.77, 6.73, 26.76], [-8.14, 7.96, 28.18], [-2.72, 8.18, 6.74], [-6.82, 4.07, 7.9], [-9.52, 1.38, 7.9], [-6.78, 9.56, 7.9], [-4.11, 1.34, 7.9], [-5.44, 2.66, 9.24], [-2.79, 0.0, 9.23], [-2.72, 8.17, 9.27], [-5.45, 8.23, 9.23], [-8.11, 10.89, 9.23], [-2.72, 2.73, 9.09], [-4.06, 9.5, 10.59], [-6.84, 1.39, 10.59], [-9.49, 9.49, 10.49], [-1.41, 1.41, 10.49], [-2.72, 8.17, 11.96], [-2.72, 2.72, 11.88], [-6.84, 4.06, 13.31], [-9.51, 1.39, 13.31], [-6.84, 9.51, 13.31], [-4.06, 1.39, 13.31], [-5.45, 2.72, 14.64], [-2.72, 0.0, 14.64], [-2.72, 8.17, 14.64], [-5.45, 8.17, 14.64], [-8.17, 0.0, 14.64], [-2.72, 2.72, 14.64], [-4.06, 9.51, 15.98], [-6.84, 1.39, 15.98], [-9.51, 9.51, 15.98], [-1.39, 1.39, 15.98], [-2.72, 8.17, 17.37], [-2.72, 2.72, 17.37], [-6.84, 4.06, 18.76], [-9.51, 1.39, 18.76], [-6.84, 9.51, 18.76], [-4.06, 1.39, 18.76], [-5.45, 2.72, 20.09], [-2.72, 0.0, 20.09], [-2.72, 8.17, 20.09], [-5.45, 8.17, 20.09], [-8.17, 0.0, 20.09], [-2.72, 2.72, 20.09], [-4.06, 9.51, 21.42], [-6.84, 1.39, 21.42], [-9.51, 9.51, 21.42], [-1.39, 1.39, 21.42], [-2.68, 8.22, 22.84], [-2.71, 2.72, 22.75], [-6.89, 3.98, 24.2], [-9.52, 1.38, 24.27], [-6.83, 9.51, 24.18], [-4.01, 1.32, 24.1], [-5.47, 2.58, 25.35], [-2.69, 0.05, 25.52], [-2.7, 8.22, 25.61], [-5.41, 8.29, 25.52], [-8.17, 10.86, 25.5], [-2.75, 2.78, 25.39], [-4.02, 9.59, 26.98], [-6.74, 1.27, 26.82], [-9.49, 9.45, 26.86], [-1.37, 1.56, 26.83], [-2.75, 2.96, 28.06], [-9.01, 4.65, 41.26], [-10.12, 1.4, 41.26], [-0.31, 3.57, 38.71], [-7.93, 2.48, 39.17], [-9.02, 4.66, 36.49], [-10.11, 1.39, 36.49], [-0.31, 3.57, 34.15], [-7.93, 2.48, 34.15], [-9.0, 4.67, 31.82], [-10.11, 1.49, 31.91], [-0.11, 3.56, 29.43], [-7.84, 2.5, 29.79], [-4.65, 6.82, 41.26], [-5.76, 3.57, 41.26], [-6.85, 5.75, 38.71], [-3.57, 4.66, 39.17], [-4.67, 6.84, 36.49], [-5.75, 3.57, 36.49], [-6.84, 5.75, 34.15], [-3.58, 4.66, 34.15], [-4.73, 6.98, 31.85], [-5.59, 3.47, 31.76], [-6.74, 5.66, 29.58], [-3.47, 4.61, 29.83], [-6.83, 0.29, 41.26], [-7.94, 7.93, 41.26], [-9.02, 10.11, 38.71], [-5.75, 9.02, 39.17], [-6.84, 0.3, 36.49], [-7.93, 7.93, 36.49], [-9.02, 10.11, 34.15], [-5.75, 9.02, 34.15], [-6.8, 0.33, 31.81], [-7.99, 7.92, 31.85], [-9.15, 10.31, 29.66], [-6.06, 8.94, 29.68], [-2.47, 2.47, 41.26], [-3.58, 10.11, 41.26], [-4.67, 1.39, 38.71], [-1.39, 0.3, 39.17], [-2.49, 2.48, 36.49], [-3.58, 10.11, 36.49], [-4.67, 1.39, 34.15], [-1.4, 0.3, 34.15], [-2.47, 2.38, 31.76], [-3.63, 10.13, 31.79], [-4.83, 1.05, 29.15], [-1.51, 0.29, 29.72], [-0.29, 9.0, 41.26], [-1.4, 5.75, 41.26], [-2.49, 7.93, 38.71], [-10.11, 6.84, 39.17], [-0.31, 9.02, 36.49], [-1.4, 5.75, 36.49], [-2.49, 7.93, 34.15], [-10.11, 6.84, 34.15], [-0.4, 8.99, 31.78], [-1.41, 5.75, 31.76], [-2.64, 7.97, 29.41], [-10.02, 6.87, 29.73]], "relaxed_positions_A": [[-8.17, 2.73, 6.74], [-1.37, 9.52, 7.9], [-4.07, 6.83, 7.9], [-1.33, 4.11, 7.9], [-9.56, 6.79, 7.9], [-10.89, 8.11, 9.24], [-8.24, 5.45, 9.23], [-8.17, 2.73, 9.27], [-10.9, 2.78, 9.23], [-2.66, 5.45, 9.23], [-8.17, 8.17, 9.09], [-9.5, 4.05, 10.59], [-1.39, 6.84, 10.59], [-4.04, 4.04, 10.49], [-6.85, 6.85, 10.49], [-8.17, 2.72, 11.96], [-8.17, 8.17, 11.88], [-1.39, 9.51, 13.31], [-4.06, 6.84, 13.31], [-1.39, 4.06, 13.31], [-9.51, 6.84, 13.31], [0.0, 8.17, 14.64], [-8.17, 5.45, 14.64], [-8.17, 2.72, 14.64], [0.0, 2.72, 14.64], [-2.72, 5.45, 14.64], [-8.17, 8.17, 14.64], [-9.51, 4.06, 15.98], [-1.39, 6.84, 15.98], [-4.06, 4.06, 15.98], [-6.84, 6.84, 15.98], [-8.17, 2.72, 17.37], [-8.17, 8.17, 17.37], [-1.39, 9.51, 18.76], [-4.06, 6.84, 18.76], [-1.39, 4.06, 18.76], [-9.51, 6.84, 18.76], [0.0, 8.17, 20.09], [-8.17, 5.45, 20.09], [-8.17, 2.72, 20.09], [0.0, 2.72, 20.09], [-2.72, 5.45, 20.09], [-8.17, 8.17, 20.09], [-9.51, 4.06, 21.42], [-1.39, 6.84, 21.42], [-4.06, 4.06, 21.42], [-6.84, 6.84, 21.42], [-8.22, 2.68, 22.85], [-8.17, 8.17, 22.78], [-1.36, 9.49, 24.27], [-4.05, 6.94, 24.24], [-1.41, 4.13, 24.08], [-9.53, 6.83, 24.13], [-10.89, 8.08, 25.53], [-8.24, 5.41, 25.43], [-8.18, 2.69, 25.65], [-0.01, 2.86, 25.43], [-2.74, 5.48, 25.45], [-8.15, 8.12, 25.47], [-9.58, 4.13, 26.84], [-1.38, 6.76, 26.88], [-4.19, 4.04, 26.64], [-6.81, 6.74, 26.77], [-8.15, 7.97, 28.2], [-2.72, 8.18, 6.74], [-6.82, 4.07, 7.9], [-9.52, 1.38, 7.9], [-6.78, 9.56, 7.9], [-4.11, 1.34, 7.9], [-5.44, 2.66, 9.24], [-2.79, 0.0, 9.23], [-2.72, 8.17, 9.27], [-5.45, 8.23, 9.23], [-8.11, 10.89, 9.23], [-2.72, 2.73, 9.09], [-4.06, 9.5, 10.59], [-6.84, 1.39, 10.59], [-9.49, 9.49, 10.49], [-1.41, 1.41, 10.49], [-2.72, 8.17, 11.96], [-2.72, 2.72, 11.88], [-6.84, 4.06, 13.31], [-9.51, 1.39, 13.31], [-6.84, 9.51, 13.31], [-4.06, 1.39, 13.31], [-5.45, 2.72, 14.64], [-2.72, 0.0, 14.64], [-2.72, 8.17, 14.64], [-5.45, 8.17, 14.64], [-8.17, 0.0, 14.64], [-2.72, 2.72, 14.64], [-4.06, 9.51, 15.98], [-6.84, 1.39, 15.98], [-9.51, 9.51, 15.98], [-1.39, 1.39, 15.98], [-2.72, 8.17, 17.37], [-2.72, 2.72, 17.37], [-6.84, 4.06, 18.76], [-9.51, 1.39, 18.76], [-6.84, 9.51, 18.76], [-4.06, 1.39, 18.76], [-5.45, 2.72, 20.09], [-2.72, 0.0, 20.09], [-2.72, 8.17, 20.09], [-5.45, 8.17, 20.09], [-8.17, 0.0, 20.09], [-2.72, 2.72, 20.09], [-4.06, 9.51, 21.42], [-6.84, 1.39, 21.42], [-9.51, 9.51, 21.42], [-1.39, 1.39, 21.42], [-2.7, 8.21, 22.85], [-2.71, 2.72, 22.74], [-6.91, 3.99, 24.19], [-9.52, 1.38, 24.26], [-6.82, 9.49, 24.15], [-4.02, 1.31, 24.07], [-5.48, 2.58, 25.34], [-2.7, 0.03, 25.53], [-2.71, 8.21, 25.65], [-5.42, 8.28, 25.56], [-8.14, 10.86, 25.49], [-2.76, 2.75, 25.38], [-4.04, 9.61, 26.95], [-6.73, 1.27, 26.79], [-9.47, 9.44, 26.85], [-1.39, 1.54, 26.82], [-2.68, 2.96, 28.06], [-9.0, 4.66, 41.4], [-10.11, 1.41, 41.4], [-0.3, 3.59, 38.86], [-7.92, 2.5, 39.31], [-9.01, 4.68, 36.64], [-10.1, 1.41, 36.64], [-0.3, 3.59, 34.29], [-7.92, 2.5, 34.29], [-8.96, 4.72, 31.95], [-10.05, 1.51, 32.02], [-0.12, 3.6, 29.65], [-7.83, 2.53, 29.96], [-4.64, 6.84, 41.4], [-5.75, 3.59, 41.4], [-6.84, 5.77, 38.86], [-3.56, 4.68, 39.31], [-4.66, 6.86, 36.64], [-5.74, 3.59, 36.64], [-6.83, 5.77, 34.29], [-3.57, 4.68, 34.29], [-4.69, 6.97, 31.99], [-5.54, 3.52, 31.87], [-6.69, 5.75, 29.76], [-3.44, 4.65, 29.83], [-6.82, 0.3, 41.4], [-7.93, 7.95, 41.4], [-9.01, 10.13, 38.86], [-5.74, 9.04, 39.31], [-6.83, 0.32, 36.64], [-7.92, 7.94, 36.64], [-9.01, 10.12, 34.29], [-5.74, 9.03, 34.29], [-6.82, 0.31, 31.95], [-7.96, 7.95, 31.95], [-9.14, 10.26, 29.81], [-6.02, 8.95, 29.62], [-2.46, 2.48, 41.4], [-3.57, 10.13, 41.4], [-4.66, 1.41, 38.86], [-1.38, 0.32, 39.31], [-2.48, 2.5, 36.64], [-3.57, 10.12, 36.64], [-4.66, 1.41, 34.29], [-1.39, 0.32, 34.29], [-2.47, 2.4, 31.89], [-3.67, 10.07, 31.93], [-4.83, 1.1, 29.46], [-1.51, 0.33, 29.84], [-0.28, 9.02, 41.4], [-1.39, 5.77, 41.4], [-2.48, 7.95, 38.86], [-10.1, 6.86, 39.31], [-0.3, 9.03, 36.64], [-1.39, 5.77, 36.64], [-2.48, 7.94, 34.29], [-10.1, 6.86, 34.29], [-0.42, 9.01, 31.87], [-1.39, 5.77, 31.89], [-2.68, 7.95, 29.53], [-10.05, 6.9, 29.77]], "largest_force_eV_per_A": 0.056}, "notes_on_the_results": {"warnings": ["Cu₃NbS₄'s bare levels, and so the dipole, are those of its partly filled plane, and may be far from a real surface's. So may the line-up, where the crystals hardly bond.", "Alone, the slab of Cu₃NbS₄ has rearranged, moving an atom of Cu by 3.9 Å. Its bare levels are that slab's, and the work is measured against it.", "The method joins the film to the table's slab again only where under 0.5 J/m² of work is left, so this joined cell is the search's own, and may not be the lowest. A lower one would have a higher work, and could have another line-up and dipole.", "The comparison with measurements had each search's own bare slabs and joined cell, so it doesn't test a work that is found this way."]}, "run_times": ["structure search with the learned potential PET-MAD and D3 (188 atoms): 256 s on 16 vCPUs (AMD EPYC).", "r²SCAN+rVV10 potentials and edges of a bulk crystal in our DFT code (8 atoms): 8 s on 16 vCPUs (Intel Xeon).", "HSE06 band edges of a bulk crystal in our DFT code (8 atoms): 28 s on 16 vCPUs (AMD EPYC).", "r²SCAN+rVV10 relaxation of a slab in our DFT code, 5 runs (60 to 188 atoms): 60 to 3,446 s each on 16 vCPUs (AMD EPYC, Intel Xeon).", "r²SCAN+rVV10 single point of a slab in our DFT code, 2 runs (188 atoms): 408 to 1,315 s each on 60 vCPUs (AMD EPYC).", "r²SCAN+rVV10 single point of a slab in our DFT code, 3 runs (60 to 128 atoms): 67 to 226 s each on 16 vCPUs (AMD EPYC, Intel Xeon).", "r²SCAN+rVV10 single point of the table's slab in our DFT code (128 atoms): 554 s on 16 vCPUs (Intel Xeon).", "HSE06 band edges of Cu₃NbS₄, at listed points and over the zone, in our DFT code (8 atoms): 17 s on 16 vCPUs (AMD EPYC)."]}